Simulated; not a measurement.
{"material": "Pnma NiGe(011) on Cmc2₁ Si₂N₂O(110)", "family": "metals on semiconductors and insulators", "design": {"substrate": "Si2N2O", "film": "NiGe", "fit": 1}, "method": "One abrupt interface between two stoichiometric slabs in vacuum, at 0 K, with the film strained to the substrate. Indices are on the axes of each space group's standard setting. Each crystal was relaxed beforehand in r²SCAN+rVV10 in VASP. The learned potential PET-MAD ranked its faces and endings, and with D3 chose the arrangement, and but for magnetic metals and some other magnets set the film's thinning and inner displacements and each slab's far face, which DFT holds as they are. r²SCAN+rVV10 in our DFT code (PAW, 480 eV, dipole correction) relaxed up to 6 Å on each side of the interface, and the same atoms of each slab alone, for up to three pairs of endings. The values are those of the pair with the highest work of separation less the cost of its two cuts, which is the potential's less what the bare slabs gain in DFT. Band edges are those of the unstrained bulk crystals in HSE06, plus any spin–orbit shift from r²SCAN in VASP, lined up by the atoms' potentials in each slab's middle, and followed to the interface along any field there.", "check_against_measurements": {"summary": "The barriers were compared with published measurements on 249 pairs, whatever face was measured and with a pair's two barriers related by its measured gap, and were 0.45 eV off for electrons and 0.53 for holes (root mean square), with the largest misses on wide gaps. Their differences between two substrates under one metal beat predicting none, though for electrons only narrowly without the gaps of over 5 eV, but those between two metals on one substrate didn't: they were 0.44 eV off against 0.38, though 70% of those measured at 0.2 eV or more had the right sign. The works were compared with those of 62 pairs, mostly from liquid drops on ceramics or glass and then raised by 28% (the median by which the solid metals' calculated surface energies exceed their liquids' measured surface tensions), and were 0.76 J/m² too high on average, most of all on nitrides, SiC and diamond, and their differences were worse than predicting none (1.04 against 0.54 J/m²). The dipole is unchecked. Where two metals' barriers were calculated to differ by 0.65 eV or more, the measured difference was typically a third of that, so a ranking of metals is the calculation's, and may not hold in real contacts. The 25 electron barriers that were calculated at 0.6 eV or less, with 1.5 eV or more for holes, were 0.5 eV too low on average. About a fifth of the library was added after this comparison: most of its magnets, ordered alloys and semimetals, every crystal of over 24 atoms, and those with Pr, Nd or a noble gas. Eleven electron barriers with those metals, seven of them Cr's, were then 0.77 eV off, or 0.43 without Cr on BN, which was 2.2 eV too low. Three more were stopped unfinished.", "properties": {"electron barrier": {"bar": "missed, with an error in a change of substrate of 0.63 eV, against a bar of 0.40 and 1.31 for predicting no change", "least_change_taken_as_resolved": "0.65 eV"}, "hole barrier": {"bar": "missed, with an error in a change of substrate of 0.80 eV, against a bar of 0.40 and 1.71 for predicting no change", "least_change_taken_as_resolved": "0.8 eV"}}, "failed": {"a barrier's change between two metals on one substrate": "an error of 0.44 eV, against a bar of 0.40 and 0.38 for predicting no change", "work of separation": "an error in a change of 1.04 J/m², against a bar of 0.45 and 0.54 for predicting no change"}}, "known_limit": "Against measurements of liquid metals on crystals with a gap, this method's works of separation did worse than predicting no change. They are those of ideal, clean faces, and can be many times the measured ones, above all on diamond, SiC and nitrides.", "warnings": ["Nothing tests how far the two crystals would react in time, or whether this interface could be grown. Other faces, endings or oxygen contents can give very different values."], "substrate": {"formula": "Si2N2O", "space_group": "Cmc2_1", "lattice_lengths_A": [8.874, 5.489, 4.849], "face": "(110)", "cells_in_the_ending": 1, "outer_planes_before_relaxing": "SiN, O at 0.6 Å, N at 1.2 Å, Si₂ at 1.6 Å", "on_the_relaxed_bare_face": "each element's outermost atom lies at a depth of 0.0 Å for N, 0.4 Å for Si and 0.5 Å for O", "hse06_gap_eV": 6.65, "r2scan_rvv10_gap_without_spin_orbit_coupling_eV": 5.54, "spin_orbit_coupling_included": false, "bare_ionisation_energy_eV": 7.83, "bare_electron_affinity_eV": 1.18}, "film": {"formula": "NiGe", "space_group": "Pnma", "lattice_lengths_A": [5.315, 3.426, 5.777], "face": "(011)", "cells_in_the_ending": 1, "outer_planes_before_relaxing": "Ge₂, Ni₂ at 0.8 Å, Ni₂ at 1.2 Å, Ge₂ at 2.0 Å", "on_the_relaxed_bare_face": "each element's outermost atom lies at a depth of 0.0 Å for Ge and 1.0 Å for Ni", "note": "The lattice lengths are the unstrained crystal's, and the bare levels the strained film's.", "bare_work_function_eV": 4.84}, "fit": "3 cells of NiGe(011) on 4 of Si₂N₂O(110), with [100] along [1-10], in 101.2 Å² and 256 atoms; the film is strained by −1.8% and −3.7% in the plane and +3.2% along its normal", "values": {"electron_barrier_eV": 4.06, "hole_barrier_eV": 2.6, "work_of_separation_J_per_m2": 1.53, "shortest_distance_across_A": 1.88, "interface_dipole_eV": -0.39}, "standard_errors": {}, "definitions": {"electron_barrier_eV": "The substrate's conduction edge less the Fermi level.", "hole_barrier_eV": "The Fermi level less the substrate's valence edge.", "work_of_separation_J_per_m2": "The energy to part the interface into two relaxed slabs, with the film still strained.", "shortest_distance_across_A": "The shortest distance between an atom of the substrate and one of the film.", "interface_dipole_eV": "How far joining raises the film's levels against the substrate's, from where a common vacuum level puts them."}, "search": ["the learned potential PET-MAD, with D3's dispersion, relaxed 32 placings, and has a work of separation of 1.61 J/m² for this one", "Si₂N₂O ends, before relaxing and in one cell of its face, in SiN, O at 0.6 Å, N at 1.2 Å, Si₂ at 1.6 Å", "NiGe ends, before relaxing and in one cell of its face, in Ge₂, Ni₂ at 0.8 Å, Ni₂ at 1.2 Å, Ge₂ at 2.0 Å"], "other_endings": [], "bonding": "shortest distance across 1.88 Å (Ge–N, the film's atom first); contacts within 1.17 times their covalent radii and 0.7 Å of both atoms' shortest: Ge–N 4.0 per nm² at 1.88–1.92 Å, Ge–Si 3.0 per nm² at 2.33–2.57 Å, Ni–Si 2.0 per nm² at 2.38–2.42 Å", "structure": {"cell_A": [[0.0, 5.217, 0.0], [-19.395, 0.0, 0.0], [0.0, 0.0, 43.2]], "symbols": "N Si O N Si Si N O Si N N Si O N Si Si N O Si N N Si O N Si Si N O Si N N Si O N Si Si N O Si N N Si O N Si Si N O Si N N Si O N Si Si N O Si N N Si O N Si Si N O Si N N Si O N Si Si N O Si N N Si O N Si Si N O Si N N Si O N Si Si N O Si N N Si O N Si Si N O Si N N Si O N Si Si N O Si N N Si O N Si Si N O Si N N Si O N Si Si N O Si N N Si O N Si Si N O Si N N Si O N Si Si N O Si N Ge Ge Ni Ni Ni Ni Ge Ge Ge Ge Ni Ni Ni Ni Ge Ge Ge Ge Ni Ni Ni Ni Ge Ge Ge Ge Ni Ni Ni Ni Ge Ge Ge Ge Ni Ni Ni Ni Ge Ge Ge Ge Ni Ni Ni Ni Ge Ge Ge Ge Ni Ni Ni Ni Ge Ge Ge Ge Ni Ni Ni Ni Ge Ge Ge Ge Ni Ni Ni Ni Ge Ge Ge Ge Ni Ni Ni Ni Ge Ge Ge Ge Ni Ni Ni Ni Ge Ge Ge Ge Ni Ni Ni Ni Ge Ge", "substrate_atoms": 160, "positions_from_the_learned_potential_A": [[-13.82, 2.26, 6.6], [-12.32, 2.62, 7.02], [-11.73, 4.1, 7.13], [-11.37, 1.46, 7.76], [-9.67, 1.68, 8.0], [-12.12, 0.01, 8.28], [-13.8, 0.19, 8.57], [-14.33, 2.77, 9.23], [-9.7, 4.31, 9.68], [-11.38, 4.71, 9.74], [-13.8, 4.51, 11.22], [-12.13, 4.88, 11.29], [-11.87, 1.17, 11.82], [-11.37, 3.77, 12.38], [-9.7, 4.01, 12.69], [-12.12, 2.33, 12.93], [-13.8, 2.56, 13.25], [-14.29, 5.16, 13.81], [-9.7, 1.45, 14.34], [-11.37, 1.84, 14.41], [-13.8, 1.61, 15.89], [-12.12, 1.99, 15.95], [-11.87, 3.5, 16.49], [-11.37, 0.89, 17.05], [-9.7, 1.12, 17.36], [-12.12, 4.66, 17.6], [-13.8, 4.89, 17.92], [-14.29, 2.27, 18.48], [-9.7, 3.78, 19.01], [-11.37, 4.17, 19.08], [-13.8, 3.97, 20.57], [-12.12, 4.32, 20.63], [-11.86, 0.62, 21.15], [-11.37, 3.21, 21.73], [-9.69, 3.4, 22.02], [-12.1, 1.75, 22.3], [-13.8, 2.01, 22.54], [-14.25, 4.64, 23.2], [-9.61, 0.8, 23.7], [-11.29, 1.21, 23.71], [-8.97, 2.26, 6.6], [-7.47, 2.62, 7.02], [-6.88, 4.1, 7.13], [-6.52, 1.46, 7.76], [-4.82, 1.68, 8.0], [-7.27, 0.01, 8.28], [-8.95, 0.19, 8.57], [-9.48, 2.77, 9.23], [-4.85, 4.31, 9.68], [-6.53, 4.71, 9.74], [-8.95, 4.51, 11.22], [-7.28, 4.88, 11.29], [-7.02, 1.17, 11.82], [-6.52, 3.77, 12.38], [-4.85, 4.01, 12.69], [-7.27, 2.33, 12.93], [-8.95, 2.56, 13.25], [-9.44, 5.16, 13.81], [-4.85, 1.45, 14.34], [-6.52, 1.84, 14.41], [-8.95, 1.61, 15.89], [-7.27, 1.99, 15.95], [-7.02, 3.5, 16.49], [-6.52, 0.89, 17.05], [-4.85, 1.12, 17.36], [-7.27, 4.66, 17.6], [-8.95, 4.89, 17.92], [-9.44, 2.27, 18.48], [-4.85, 3.78, 19.01], [-6.52, 4.15, 19.06], [-8.95, 3.92, 20.55], [-7.28, 4.34, 20.59], [-7.04, 0.67, 21.01], [-6.53, 3.26, 21.69], [-4.86, 3.47, 22.0], [-7.28, 1.78, 22.17], [-8.95, 1.95, 22.56], [-9.33, 4.52, 23.14], [-4.9, 0.92, 23.59], [-6.56, 1.28, 23.62], [-4.12, 2.26, 6.6], [-2.62, 2.62, 7.02], [-2.03, 4.1, 7.13], [-1.67, 1.46, 7.76], [-19.37, 1.68, 8.0], [-2.42, 0.01, 8.28], [-4.1, 0.19, 8.57], [-4.63, 2.77, 9.23], [-0.0, 4.31, 9.68], [-1.68, 4.71, 9.74], [-4.1, 4.51, 11.22], [-2.43, 4.88, 11.29], [-2.17, 1.17, 11.82], [-1.68, 3.77, 12.38], [-0.0, 4.01, 12.69], [-2.43, 2.33, 12.93], [-4.1, 2.56, 13.25], [-4.59, 5.16, 13.81], [-0.0, 1.45, 14.34], [-1.68, 1.84, 14.41], [-4.1, 1.61, 15.89], [-2.43, 1.99, 15.95], [-2.17, 3.5, 16.49], [-1.68, 0.89, 17.05], [-0.0, 1.12, 17.36], [-2.43, 4.66, 17.6], [-4.1, 4.89, 17.92], [-4.59, 2.27, 18.48], [-19.39, 3.78, 19.02], [-1.67, 4.19, 19.07], [-4.1, 3.97, 20.54], [-2.43, 4.35, 20.61], [-2.17, 0.62, 21.19], [-1.68, 3.23, 21.69], [-0.01, 3.41, 22.02], [-2.42, 1.8, 22.28], [-4.1, 2.03, 22.53], [-4.56, 4.63, 23.12], [-0.01, 0.84, 23.73], [-1.64, 1.4, 23.75], [-18.67, 2.26, 6.6], [-17.16, 2.62, 7.02], [-16.58, 4.1, 7.13], [-16.21, 1.46, 7.76], [-14.52, 1.68, 8.0], [-16.97, 0.01, 8.28], [-18.65, 0.19, 8.57], [-19.18, 2.77, 9.23], [-14.55, 4.31, 9.68], [-16.23, 4.71, 9.74], [-18.65, 4.51, 11.22], [-16.98, 4.88, 11.29], [-16.72, 1.17, 11.82], [-16.22, 3.77, 12.38], [-14.55, 4.01, 12.69], [-16.97, 2.33, 12.93], [-18.65, 2.56, 13.25], [-19.14, 5.16, 13.81], [-14.55, 1.45, 14.34], [-16.22, 1.84, 14.41], [-18.65, 1.61, 15.89], [-16.97, 1.99, 15.95], [-16.72, 3.5, 16.49], [-16.22, 0.89, 17.05], [-14.55, 1.12, 17.36], [-16.97, 4.66, 17.6], [-18.65, 4.89, 17.92], [-19.14, 2.27, 18.48], [-14.55, 3.78, 19.02], [-16.22, 4.16, 19.07], [-18.64, 3.91, 20.56], [-16.97, 4.34, 20.62], [-16.75, 0.67, 21.06], [-16.22, 3.26, 21.74], [-14.54, 3.49, 22.06], [-16.99, 1.78, 22.22], [-18.66, 1.98, 22.6], [-19.16, 4.57, 23.14], [-14.6, 0.96, 23.66], [-16.29, 1.22, 23.67], [-18.82, 4.93, 36.6], [-15.59, 4.11, 36.6], [-14.31, 0.6, 35.71], [-17.54, 3.21, 35.71], [-16.91, 0.52, 35.46], [-13.67, 3.29, 35.46], [-18.84, 1.58, 34.65], [-15.6, 2.23, 34.65], [-14.03, 4.8, 33.65], [-17.27, 4.24, 33.65], [-15.92, 0.67, 32.77], [-12.68, 3.14, 32.77], [-18.62, 0.57, 32.45], [-15.39, 3.25, 32.45], [-14.05, 1.6, 31.54], [-17.28, 2.21, 31.54], [-15.79, 4.82, 30.67], [-18.96, 4.21, 30.64], [-17.66, 0.64, 29.69], [-14.42, 3.19, 29.83], [-13.88, 0.53, 29.48], [-17.13, 3.27, 29.39], [-15.76, 1.63, 28.64], [-18.94, 2.09, 28.33], [-17.43, 4.79, 27.46], [-14.16, 4.14, 27.67], [-12.8, 0.64, 27.03], [-16.03, 3.08, 26.77], [-15.42, 0.53, 26.69], [-18.66, 3.19, 26.27], [-17.12, 1.58, 25.35], [-14.07, 2.13, 25.7], [-5.89, 4.93, 36.6], [-2.66, 4.11, 36.6], [-1.38, 0.6, 35.71], [-4.61, 3.21, 35.71], [-3.97, 0.52, 35.46], [-0.74, 3.29, 35.46], [-5.91, 1.58, 34.65], [-2.67, 2.23, 34.65], [-1.1, 4.8, 33.65], [-4.34, 4.24, 33.65], [-2.99, 0.67, 32.77], [-19.15, 3.14, 32.77], [-5.69, 0.57, 32.45], [-2.46, 3.25, 32.45], [-1.12, 1.6, 31.54], [-4.35, 2.21, 31.54], [-2.77, 4.8, 30.64], [-6.08, 4.21, 30.66], [-4.72, 0.63, 29.76], [-1.4, 3.19, 29.62], [-0.9, 0.55, 29.41], [-4.16, 3.28, 29.46], [-2.82, 1.62, 28.67], [-6.09, 2.26, 28.68], [-4.43, 4.8, 27.6], [-1.01, 4.25, 27.44], [-19.15, 0.68, 26.11], [-3.07, 3.13, 26.83], [-2.47, 0.56, 26.69], [-5.81, 3.21, 26.59], [-4.42, 1.51, 25.79], [-1.42, 2.23, 25.47], [-12.36, 4.93, 36.6], [-9.13, 4.11, 36.6], [-7.84, 0.6, 35.71], [-11.07, 3.21, 35.71], [-10.44, 0.52, 35.46], [-7.21, 3.29, 35.46], [-12.37, 1.58, 34.65], [-9.14, 2.23, 34.65], [-7.57, 4.8, 33.65], [-10.8, 4.24, 33.65], [-9.45, 0.67, 32.77], [-6.22, 3.14, 32.77], [-12.16, 0.57, 32.45], [-8.92, 3.25, 32.45], [-7.58, 1.6, 31.54], [-10.81, 2.21, 31.54], [-9.28, 4.84, 30.65], [-12.46, 4.24, 30.65], [-11.12, 0.63, 29.62], [-7.99, 3.17, 29.74], [-7.43, 0.54, 29.44], [-10.58, 3.26, 29.4], [-9.22, 1.65, 28.33], [-12.54, 2.24, 28.71], [-10.77, 4.83, 27.44], [-7.8, 4.21, 27.48], [-6.38, 0.68, 27.03], [-9.58, 3.16, 26.47], [-9.06, 0.69, 26.06], [-12.26, 3.26, 26.65], [-11.19, 1.62, 25.54], [-7.3, 1.9, 25.27]], "relaxed_positions_A": [[-13.82, 2.26, 6.6], [-12.32, 2.62, 7.02], [-11.73, 4.1, 7.13], [-11.37, 1.46, 7.76], [-9.67, 1.68, 8.0], [-12.12, 0.01, 8.28], [-13.8, 0.19, 8.57], [-14.33, 2.77, 9.23], [-9.7, 4.31, 9.68], [-11.38, 4.71, 9.74], [-13.8, 4.51, 11.22], [-12.13, 4.88, 11.29], [-11.87, 1.17, 11.82], [-11.37, 3.77, 12.38], [-9.7, 4.01, 12.69], [-12.12, 2.33, 12.93], [-13.8, 2.56, 13.25], [-14.29, 5.16, 13.81], [-9.7, 1.45, 14.34], [-11.37, 1.84, 14.41], [-13.8, 1.61, 15.89], [-12.12, 1.99, 15.95], [-11.87, 3.5, 16.49], [-11.37, 0.89, 17.05], [-9.7, 1.12, 17.36], [-12.12, 4.66, 17.6], [-13.8, 4.89, 17.92], [-14.29, 2.27, 18.48], [-9.71, 3.78, 19.01], [-11.38, 4.16, 19.08], [-13.8, 3.96, 20.57], [-12.12, 4.32, 20.64], [-11.87, 0.62, 21.16], [-11.38, 3.21, 21.74], [-9.69, 3.38, 22.02], [-12.11, 1.75, 22.31], [-13.8, 2.0, 22.57], [-14.26, 4.62, 23.21], [-9.62, 0.76, 23.71], [-11.3, 1.19, 23.72], [-8.97, 2.26, 6.6], [-7.47, 2.62, 7.02], [-6.88, 4.1, 7.13], [-6.52, 1.46, 7.76], [-4.82, 1.68, 8.0], [-7.27, 0.01, 8.28], [-8.95, 0.19, 8.57], [-9.48, 2.77, 9.23], [-4.85, 4.31, 9.68], [-6.53, 4.71, 9.74], [-8.95, 4.51, 11.22], [-7.28, 4.88, 11.29], [-7.02, 1.17, 11.82], [-6.52, 3.77, 12.38], [-4.85, 4.01, 12.69], [-7.27, 2.33, 12.93], [-8.95, 2.56, 13.25], [-9.44, 5.16, 13.81], [-4.85, 1.45, 14.34], [-6.52, 1.84, 14.41], [-8.95, 1.61, 15.89], [-7.27, 1.99, 15.95], [-7.02, 3.5, 16.49], [-6.52, 0.89, 17.05], [-4.85, 1.12, 17.36], [-7.27, 4.66, 17.6], [-8.95, 4.89, 17.92], [-9.44, 2.27, 18.48], [-4.85, 3.78, 19.01], [-6.53, 4.15, 19.06], [-8.95, 3.91, 20.55], [-7.29, 4.33, 20.59], [-7.01, 0.65, 21.05], [-6.53, 3.25, 21.69], [-4.86, 3.47, 22.01], [-7.29, 1.77, 22.18], [-8.95, 1.91, 22.55], [-9.32, 4.49, 23.16], [-4.89, 0.92, 23.61], [-6.56, 1.32, 23.65], [-4.12, 2.26, 6.6], [-2.62, 2.62, 7.02], [-2.03, 4.1, 7.13], [-1.67, 1.46, 7.76], [-19.37, 1.68, 8.0], [-2.42, 0.01, 8.28], [-4.1, 0.19, 8.57], [-4.63, 2.77, 9.23], [-0.0, 4.31, 9.68], [-1.68, 4.71, 9.74], [-4.1, 4.51, 11.22], [-2.43, 4.88, 11.29], [-2.17, 1.17, 11.82], [-1.68, 3.77, 12.38], [-0.0, 4.01, 12.69], [-2.43, 2.33, 12.93], [-4.1, 2.56, 13.25], [-4.59, 5.16, 13.81], [-0.0, 1.45, 14.34], [-1.68, 1.84, 14.41], [-4.1, 1.61, 15.89], [-2.43, 1.99, 15.95], [-2.17, 3.5, 16.49], [-1.68, 0.89, 17.05], [-0.0, 1.12, 17.36], [-2.43, 4.66, 17.6], [-4.1, 4.89, 17.92], [-4.59, 2.27, 18.48], [-19.4, 3.78, 19.01], [-1.67, 4.19, 19.08], [-4.11, 3.97, 20.55], [-2.43, 4.35, 20.62], [-2.16, 0.63, 21.2], [-1.68, 3.24, 21.7], [-0.01, 3.42, 22.03], [-2.42, 1.81, 22.28], [-4.11, 2.02, 22.54], [-4.59, 4.61, 23.16], [-0.0, 0.84, 23.74], [-1.63, 1.42, 23.75], [-18.67, 2.26, 6.6], [-17.16, 2.62, 7.02], [-16.58, 4.1, 7.13], [-16.21, 1.46, 7.76], [-14.52, 1.68, 8.0], [-16.97, 0.01, 8.28], [-18.65, 0.19, 8.57], [-19.18, 2.77, 9.23], [-14.55, 4.31, 9.68], [-16.23, 4.71, 9.74], [-18.65, 4.51, 11.22], [-16.98, 4.88, 11.29], [-16.72, 1.17, 11.82], [-16.22, 3.77, 12.38], [-14.55, 4.01, 12.69], [-16.97, 2.33, 12.93], [-18.65, 2.56, 13.25], [-19.14, 5.16, 13.81], [-14.55, 1.45, 14.34], [-16.22, 1.84, 14.41], [-18.65, 1.61, 15.89], [-16.97, 1.99, 15.95], [-16.72, 3.5, 16.49], [-16.22, 0.89, 17.05], [-14.55, 1.12, 17.36], [-16.97, 4.66, 17.6], [-18.65, 4.89, 17.92], [-19.14, 2.27, 18.48], [-14.55, 3.78, 19.02], [-16.22, 4.16, 19.07], [-18.64, 3.92, 20.56], [-16.97, 4.34, 20.61], [-16.73, 0.66, 21.07], [-16.22, 3.26, 21.74], [-14.54, 3.48, 22.06], [-17.0, 1.78, 22.22], [-18.66, 1.97, 22.6], [-19.16, 4.56, 23.16], [-14.61, 0.94, 23.68], [-16.29, 1.24, 23.68], [-18.87, 4.93, 36.62], [-15.64, 4.1, 36.62], [-14.35, 0.6, 35.73], [-17.58, 3.21, 35.73], [-16.95, 0.52, 35.48], [-13.72, 3.29, 35.48], [-18.88, 1.58, 34.67], [-15.65, 2.23, 34.67], [-14.08, 4.79, 33.67], [-17.31, 4.24, 33.67], [-15.96, 0.67, 32.79], [-12.73, 3.14, 32.79], [-18.67, 0.57, 32.47], [-15.43, 3.24, 32.47], [-14.09, 1.6, 31.56], [-17.32, 2.21, 31.56], [-15.78, 4.84, 30.67], [-18.97, 4.18, 30.63], [-17.65, 0.62, 29.67], [-14.43, 3.19, 29.84], [-13.86, 0.55, 29.49], [-17.12, 3.26, 29.41], [-15.74, 1.63, 28.62], [-18.94, 2.1, 28.35], [-17.41, 4.82, 27.43], [-14.15, 4.14, 27.67], [-12.8, 0.66, 27.05], [-16.02, 3.1, 26.76], [-15.37, 0.55, 26.64], [-18.63, 3.19, 26.29], [-17.11, 1.59, 25.36], [-14.06, 2.18, 25.7], [-5.94, 4.93, 36.62], [-2.71, 4.1, 36.62], [-1.42, 0.6, 35.73], [-4.65, 3.21, 35.73], [-4.02, 0.52, 35.48], [-0.79, 3.29, 35.48], [-5.95, 1.58, 34.67], [-2.72, 2.23, 34.67], [-1.15, 4.79, 33.67], [-4.38, 4.24, 33.67], [-3.03, 0.67, 32.79], [-19.2, 3.14, 32.79], [-5.74, 0.57, 32.47], [-2.5, 3.24, 32.47], [-1.16, 1.6, 31.56], [-4.39, 2.21, 31.56], [-2.78, 4.81, 30.65], [-6.08, 4.2, 30.66], [-4.73, 0.62, 29.75], [-1.42, 3.2, 29.59], [-0.88, 0.55, 29.46], [-4.14, 3.27, 29.48], [-2.81, 1.58, 28.67], [-6.1, 2.28, 28.69], [-4.42, 4.77, 27.59], [-0.99, 4.25, 27.4], [-19.14, 0.71, 26.1], [-3.05, 3.11, 26.84], [-2.46, 0.55, 26.66], [-5.8, 3.18, 26.58], [-4.4, 1.51, 25.81], [-1.41, 2.24, 25.48], [-12.41, 4.93, 36.62], [-9.17, 4.1, 36.62], [-7.89, 0.6, 35.73], [-11.12, 3.21, 35.73], [-10.49, 0.52, 35.48], [-7.25, 3.29, 35.48], [-12.42, 1.58, 34.67], [-9.18, 2.23, 34.67], [-7.61, 4.79, 33.67], [-10.85, 4.24, 33.67], [-9.5, 0.67, 32.79], [-6.27, 3.14, 32.79], [-12.2, 0.57, 32.47], [-8.97, 3.24, 32.47], [-7.63, 1.6, 31.56], [-10.86, 2.21, 31.56], [-9.28, 4.87, 30.64], [-12.47, 4.23, 30.66], [-11.15, 0.63, 29.62], [-8.01, 3.19, 29.72], [-7.42, 0.55, 29.44], [-10.57, 3.26, 29.47], [-9.25, 1.65, 28.35], [-12.53, 2.28, 28.7], [-10.78, 4.82, 27.45], [-7.77, 4.2, 27.45], [-6.35, 0.66, 27.02], [-9.57, 3.16, 26.48], [-9.09, 0.7, 26.07], [-12.26, 3.26, 26.62], [-11.2, 1.62, 25.54], [-7.32, 1.85, 25.3]], "largest_force_eV_per_A": 0.02}, "run_times": ["structure search with the learned potential PET-MAD and D3 (256 atoms): 814 s on 16 vCPUs (AMD EPYC).", "r²SCAN+rVV10 potentials and edges of a bulk crystal in our DFT code (10 atoms): 12 s on 16 vCPUs (AMD EPYC).", "HSE06 band edges of a bulk crystal in our DFT code (10 atoms): 7 s on 16 vCPUs (AMD EPYC).", "r²SCAN+rVV10 relaxation of a slab in our DFT code, 3 runs (96 to 256 atoms): 120 to 2,030 s each on 16 vCPUs (AMD EPYC).", "r²SCAN+rVV10 single point of a slab in our DFT code (256 atoms): 291 s on 60 vCPUs (Intel Xeon).", "r²SCAN+rVV10 single point of a slab in our DFT code, 2 runs (96 to 160 atoms): 121 to 234 s each on 16 vCPUs (AMD EPYC, Intel Xeon)."]}